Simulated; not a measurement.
{"property": "segregation of a dopant, solute or vacancy to a planar fault", "host": "Ge", "host_structure": "diamond-cubic", "fault": "coherent twin boundary on (1 1 1)", "guest": "B on a site of Ge, at a charge of −1", "series": ["Guests on sites of Ge at the coherent twin boundary on (1 1 1) in diamond-cubic Ge"], "definition": "A segregation energy is that of the cell with the guest at a site, less that with it at the reference, 7.8 Å from the fault's middle. A negative one means that the fault binds the guest. The cell has a uniform background of opposite charge, and no free carriers. The record is for this charge alone, which needn't be the stable one.", "method": "r²SCAN in VASP 6.6.1, with plane waves and PAW, in a fixed periodic cell of 240 sites, in which the faults lie 16 Å apart and the guest 13.9 Å from its images. The learned potential PET-MAD, which knows no charge, relaxed 20 starts, with the guest or its neighbours pushed off each site. r²SCAN relaxed every atom, from each ideal site, shaken and without symmetry. It took the PAW files Ge and B, and our own optimiser moved the atoms. Any Bader charges are critic2's, on VASP's grid, and any moments are within the PAW spheres. The plane waves had a cutoff of 400 eV, with Gaussian smearing of 0.01 eV, and energies are taken to zero width. The k-mesh was 2×2×1, shifted off Γ. Each final structure was run with and without spin, unless it had closed shells and a gap of over 0.4 eV, and the lower state kept. HSE06 and PBEsol repeated the main sites as single points on r²SCAN's structures, at 400 and 400 eV. The structures were scaled by 1.004 for PBEsol, which brings the pure host to that functional's own volume. HSE06 began from r²SCAN's spin, at the one k-point (¼, ¼, ¼) and with a coarser grid for the orbitals, and its energies add r²SCAN's change from those to its own mesh and grid. There is no spin–orbit coupling, and no vibration or temperature. Neighbours are listed out to 3.00 Å, or to 1.22 times the nearest one's distance if that is more. The clean fault's and the perfect crystal's values are from smaller cells, with their own meshes and cutoffs. VASP's warning BRMIX is harmless where it comes from starting a charged cell with neutral atoms' densities.", "known_errors": "No segregation energy has been checked against a measurement. Wider or longer cells moved ten guests' energies by 0.003 eV (3%) on average, and at most by 0.019. A search with about three times the starts, and harder shakes, changed one of 32 cases drawn at random by over 0.01 eV: an interstitial H, by 0.08. None of those guests had a lone pair. Any checks and tests that are quoted were made in another program, our DFT code, on like cells. On 33 cases in semiconductors, the two programs' segregation energies differed on average by 0.005 eV (2%) in r²SCAN and 0.004 (2%) in HSE06, and at most by 0.04 of 1.5 eV.", "segregation_energy_on_the_site_nearest_the_fault's_middle_eV": {"r2SCAN": 0.072, "HSE06": 0.064, "PBEsol": 0.066}, "agreement": "The methods agree on the sign. They span 0.008, or 12% of their mean size.", "lowest_site_near_the_fault": {"height_ang": -4.52, "segregation_energy_eV": {"r2SCAN": 0.004, "HSE06": 0.003, "PBEsol": 0.003}}, "sites": [{"height_ang": -1.24, "segregation_energy_eV": {"r2SCAN": 0.072, "HSE06": 0.064, "PBEsol": 0.066}, "r2SCAN": {"without_the_guest": {"stacking": "hexagonal", "neighbours_ang": "3 Ge at 2.460, 1 Ge at 2.479"}, "neighbours_ang": "3 Ge at 2.153, 1 Ge at 2.178", "move_off_the_site_ang": 0.01, "bader_charge_e": -0.3, "gap_on_a_mesh_that_misses_the_band_edges_eV": 0.81}}, {"height_ang": -2.06, "segregation_energy_eV": {"r2SCAN": 0.019, "HSE06": 0.016, "PBEsol": 0.015}, "r2SCAN": {"without_the_guest": {"stacking": "cubic", "neighbours_ang": "4 Ge at 2.459"}, "neighbours_ang": "1 Ge at 2.148, 3 Ge at 2.155", "move_off_the_site_ang": 0.0, "bader_charge_e": -0.3, "gap_on_a_mesh_that_misses_the_band_edges_eV": 0.82}}, {"height_ang": -4.52, "segregation_energy_eV": {"r2SCAN": 0.004, "HSE06": 0.003, "PBEsol": 0.003}, "r2SCAN": {"without_the_guest": {"stacking": "cubic", "neighbours_ang": "4 Ge at 2.458"}, "neighbours_ang": "4 Ge at 2.155", "move_off_the_site_ang": 0.0, "bader_charge_e": -0.3, "gap_on_a_mesh_that_misses_the_band_edges_eV": 0.82}}, {"height_ang": -5.33, "segregation_energy_eV": {"r2SCAN": -0.002}, "r2SCAN": {"without_the_guest": {"stacking": "cubic", "neighbours_ang": "4 Ge at 2.459"}, "neighbours_ang": "4 Ge at 2.155", "move_off_the_site_ang": 0.0, "bader_charge_e": -0.3, "gap_on_a_mesh_that_misses_the_band_edges_eV": 0.83}}, {"height_ang": -7.79, "role": "the reference", "stands_at_eV": 0.0, "r2SCAN": {"without_the_guest": {"stacking": "cubic", "neighbours_ang": "4 Ge at 2.459"}, "neighbours_ang": "4 Ge at 2.155", "move_off_the_site_ang": 0.0, "bader_charge_e": -0.3, "gap_on_a_mesh_that_misses_the_band_edges_eV": 0.84}}], "clean_fault_r2SCAN": {"energy_mJ_per_m2": 33.8, "expansion_along_the_normal_ang": 0.009, "volume_for_each_site_ang3": 22.92}, "perfect_crystal_r2SCAN": {"space_group": "Fd-3m (227)", "unstrained_cell_to_which_the_indices_refer": {"a_ang": 5.68, "b_ang": 5.68, "c_ang": 5.68, "alpha": 90.0, "beta": 90.0, "gamma": 90.0}, "bulk_modulus_at_fixed_shape_and_sites_GPa": 73, "unstrained_gap_on_its_own_denser_mesh_eV": 0.37}, "structures_r2SCAN": {"about": "The atoms are those nearest the guest, in Å from it, with z along the fault's normal.", "cell_ang": [[12.049, -6.957, 0.0], [0.0, 13.913, 0.0], [0.0, 0.0, 32.812]], "at_a_height_of_-1.24_ang": ["B 0.000 0.000 0.000", "Ge 1.758 1.015 -0.711", "Ge -1.761 1.015 -0.712", "Ge -0.002 -2.033 -0.711", "Ge 0.000 0.000 2.178", "Ge 1.975 1.140 -3.184", "Ge -1.975 1.139 -3.184", "Ge -0.001 -2.282 -3.184", "Ge 3.931 0.006 -0.003", "Ge 1.972 3.401 -0.003", "Ge 1.959 -3.409 -0.004", "Ge -3.932 0.006 -0.003", "Ge -1.972 3.401 -0.004", "Ge -1.961 -3.409 -0.003", "Ge 1.955 1.129 3.238", "Ge -0.001 -2.259 3.238", "Ge -1.957 1.129 3.238"], "at_the_reference": ["B 0.000 0.000 0.000", "Ge -0.002 0.000 2.152", "Ge 1.760 1.017 -0.715", "Ge -0.002 -2.034 -0.715", "Ge -1.762 1.016 -0.714", "Ge 1.954 -1.128 3.204", "Ge -0.001 2.257 3.204", "Ge -1.956 -1.128 3.204", "Ge 1.973 1.139 -3.192", "Ge -1.975 1.139 -3.191", "Ge -0.001 -2.280 -3.192", "Ge 1.974 3.401 -0.012", "Ge 3.932 0.010 -0.012", "Ge -1.958 -3.411 -0.012", "Ge 1.956 -3.412 -0.012", "Ge -3.933 0.010 -0.012", "Ge -1.977 3.400 -0.012"]}, "run_times": ["r²SCAN relaxation of the perfect crystal, in VASP (2 atoms): 169 s on 16 vCPUs (AMD EPYC).", "r²SCAN relaxation of a fault, with single points of it and of the perfect crystal, in VASP (20 atoms): 282 s on 32 vCPUs (AMD EPYC).", "a search of a guest's sites and forms on the learned potential PET-MAD (240 atoms): 98 s on 16 vCPUs (AMD EPYC).", "r²SCAN runs of the wide cell without a guest, in VASP, 2 runs (240 atoms): 1,047 to 3,998 s each on 32 vCPUs (AMD EPYC).", "r²SCAN relaxation and single point of a guest at one site, in VASP, 5 runs (240 atoms): 3,337 to 4,620 s each on 32 vCPUs (AMD EPYC, Intel Xeon).", "HSE06 single points on r²SCAN's structures, in VASP, 4 runs (240 atoms): 4,256 to 6,961 s each on 32 vCPUs (AMD EPYC).", "PBEsol search for the perfect crystal's volume, in VASP (2 atoms): 15 s on 16 vCPUs (AMD EPYC).", "PBEsol single points on r²SCAN's structures, in VASP, 4 runs (240 atoms): 377 to 534 s each on 32 vCPUs (AMD EPYC, Intel Xeon)."]}